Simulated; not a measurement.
{"series": "Reactions with PH3 in the gas: protolysis, by its H–PH2, at a precursor's Cl", "what_changes": "the precursor, which may be a fragment of one or the product of its earlier exchanges, and may never have been made", "about": "These values are gathered from the members' own records, and the series may have further members that aren't given here. A pair of members is compared in the methods that have both. The methods disagree on it if two put it in opposite orders, each by more than any stated margin, and it's otherwise too close to tell if one is within that margin. Signs are counted likewise. A percentage is null where the mean size is within the margin. Agreement between methods doesn't show that they're right.", "quantities": [{"quantity": "the reaction's enthalpy at 298 K, in kJ/mol", "methods_and_checks": ["Single points in def2-TZVPD in PySCF, on ωB97X-D3(BJ) structures (or in a few cases ωB97X-V's) that the learned potential OrbMol-v2 proposed, with harmonic thermal terms. Each is one reaction of free molecules in the gas, which was listed by rule, and the pair may react faster in another way. Against measurements on small molecules, ωB97M-V missed three of our five marks. Its reaction enthalpies are off by 7 kJ/mol on average (8%) in 27 cases with no transition metal, which passed, and by 20 (24%) in 14 with one, which missed. Its 16 rates of abstraction are off threefold on average, which passed. Its 12 other rates are off twentyfold, and their changes between like cases by 106%, which missed. The worst are its only two of transition metals: Ti(NMe2)4 with NH3 is ten million times too slow, for no known reason, and Fe(CO)4 with H2, which changes spin, 20,000 times too fast. Its 20 activation energies are off by 7 kJ/mol (42%), which missed. In that order CCSD(T), which lacks that Ti case, is off by 6%, 16%, elevenfold, eightfold and 21%. Four more cases have no calculated rate. Nearly all the rates are of silanes and germanes, and none is of Mo, W, Ru, Rh or Ir, nor of an exchange between centres, a silylation, an addition to an oxo or a transfer of O."], "members": [{"member": "Al(CH3)2Cl + PH3 → Al(CH3)2(PH2) + HCl", "ωB97M-V": 127.0, "PW6B95-D3(BJ)": 123.8, "PBE0-D3(BJ)": 116.6, "r²SCAN-D4": 123.7}, {"member": "AlCl3 + PH3 → Al(PH2)Cl2 + HCl", "ωB97M-V": 101.2, "PW6B95-D3(BJ)": 97.7, "PBE0-D3(BJ)": 91.0, "r²SCAN-D4": 99.6}, {"member": "BCl3 + PH3 → BCl2PH2 + HCl", "ωB97M-V": 61.5, "PW6B95-D3(BJ)": 59.7, "PBE0-D3(BJ)": 54.5, "r²SCAN-D4": 58.0}, {"member": "GeCl4 + PH3 → GeCl3PH2 + HCl", "ωB97M-V": 27.3, "PW6B95-D3(BJ)": 25.1, "PBE0-D3(BJ)": 20.5, "r²SCAN-D4": 25.7}, {"member": "HfCl4 + PH3 → Hf(PH2)Cl3 + HCl", "ωB97M-V": 144.7, "PW6B95-D3(BJ)": 142.7, "PBE0-D3(BJ)": 137.0, "r²SCAN-D4": 143.8}, {"member": "InCl3 + PH3 → In(PH2)Cl2 + HCl", "ωB97M-V": 37.6, "PW6B95-D3(BJ)": 35.0, "PBE0-D3(BJ)": 30.5, "r²SCAN-D4": 34.8}, {"member": "MoCl4 + PH3 → Mo(PH2)Cl3 + HCl (MoCl4 as a triplet) (Mo(PH2)Cl3 as a triplet)", "ωB97M-V": 63.0, "PW6B95-D3(BJ)": 63.3, "PBE0-D3(BJ)": 57.3, "r²SCAN-D4": 63.7}, {"member": "MoCl5 + PH3 → Mo(PH2)Cl4 + HCl", "ωB97M-V": 11.5, "PW6B95-D3(BJ)": 12.2, "PBE0-D3(BJ)": 7.8, "r²SCAN-D4": 20.0}, {"member": "MoO2Cl2 + PH3 → MoO2(PH2)Cl + HCl", "ωB97M-V": 76.6, "PW6B95-D3(BJ)": 77.3, "PBE0-D3(BJ)": 73.3, "r²SCAN-D4": 82.4}, {"member": "MoOCl4 + PH3 → MoO(PH2)Cl3 + HCl", "ωB97M-V": 22.7, "PW6B95-D3(BJ)": 28.4, "PBE0-D3(BJ)": 25.6, "r²SCAN-D4": 42.9}, {"member": "NbCl5 + PH3 → Nb(PH2)Cl4 + HCl", "ωB97M-V": 63.2, "PW6B95-D3(BJ)": 63.3, "PBE0-D3(BJ)": 59.0, "r²SCAN-D4": 70.8}, {"member": "NiCl2 + PH3 → Ni(PH2)Cl + HCl (NiCl2 as a triplet) (Ni(PH2)Cl as a triplet)", "note": "Its own record has doubts.", "ωB97M-V": 91.8, "PW6B95-D3(BJ)": 85.5, "PBE0-D3(BJ)": 78.7, "r²SCAN-D4": 79.9}, {"member": "PtCl2(CO)2 + PH3 → Pt(PH2)Cl(CO)2 + HCl", "ωB97M-V": -8.2, "PW6B95-D3(BJ)": -6.4, "PBE0-D3(BJ)": -9.3, "r²SCAN-D4": -2.4}, {"member": "RhCl(CO)2 + PH3 → Rh(PH2)(CO)2 + HCl", "note": "Its own record has doubts.", "ωB97M-V": 45.7, "PW6B95-D3(BJ)": 39.5, "PBE0-D3(BJ)": 34.8, "r²SCAN-D4": 37.5}, {"member": "RhCl3 + PH3 → Rh(PH2)Cl2 + HCl (Rh(PH2)Cl2 as a triplet)", "note": "Its own record has doubts.", "ωB97M-V": -70.7, "PW6B95-D3(BJ)": -73.2, "PBE0-D3(BJ)": -86.4, "r²SCAN-D4": -85.8}, {"member": "ScCl3 + PH3 → Sc(PH2)Cl2 + HCl", "ωB97M-V": 156.7, "PW6B95-D3(BJ)": 156.1, "PBE0-D3(BJ)": 150.5, "r²SCAN-D4": 156.9}, {"member": "SiCl(CH3)3 + PH3 → CH3Si(CH3)2PH2 + HCl", "ωB97M-V": 95.5, "PW6B95-D3(BJ)": 92.2, "PBE0-D3(BJ)": 85.1, "r²SCAN-D4": 91.6}, {"member": "SiCl4 + PH3 → PH2SiCl3 + HCl", "ωB97M-V": 67.0, "PW6B95-D3(BJ)": 63.5, "PBE0-D3(BJ)": 56.9, "r²SCAN-D4": 64.2}, {"member": "SiH2Cl2 + PH3 → PH2SiH2Cl + HCl", "ωB97M-V": 75.4, "PW6B95-D3(BJ)": 72.5, "PBE0-D3(BJ)": 65.5, "r²SCAN-D4": 71.5}, {"member": "SiHCl3 + PH3 → PH2SiHCl2 + HCl", "ωB97M-V": 73.7, "PW6B95-D3(BJ)": 70.5, "PBE0-D3(BJ)": 63.9, "r²SCAN-D4": 70.8}, {"member": "SnCl2 + PH3 → Sn(PH2)Cl + HCl", "ωB97M-V": 93.4, "PW6B95-D3(BJ)": 92.3, "PBE0-D3(BJ)": 85.4, "r²SCAN-D4": 92.2}, {"member": "SnCl4 + PH3 → Sn(PH2)Cl3 + HCl", "ωB97M-V": 23.9, "PW6B95-D3(BJ)": 21.3, "PBE0-D3(BJ)": 16.7, "r²SCAN-D4": 22.3}, {"member": "Ta(CH3)3Cl2 + PH3 → Ta(CH3)3(PH2)Cl + HCl", "ωB97M-V": 144.3, "PW6B95-D3(BJ)": 145.0, "PBE0-D3(BJ)": 138.2, "r²SCAN-D4": 147.7}, {"member": "TaCl5 + PH3 → Ta(PH2)Cl4 + HCl", "ωB97M-V": 84.3, "PW6B95-D3(BJ)": 82.0, "PBE0-D3(BJ)": 76.7, "r²SCAN-D4": 85.4}, {"member": "TiCl4 + PH3 → Ti(PH2)Cl3 + HCl", "ωB97M-V": 112.9, "PW6B95-D3(BJ)": 114.5, "PBE0-D3(BJ)": 111.1, "r²SCAN-D4": 120.9}, {"member": "WCl5 + PH3 → W(PH2)Cl4 + HCl", "note": "Its own record has doubts.", "ωB97M-V": 34.6, "PW6B95-D3(BJ)": 30.6, "PBE0-D3(BJ)": 25.3, "r²SCAN-D4": 31.4}, {"member": "WCl6 + PH3 → W(PH2)Cl5 + HCl", "ωB97M-V": 50.7, "PW6B95-D3(BJ)": 52.9, "PBE0-D3(BJ)": 50.0, "r²SCAN-D4": 67.7}, {"member": "WO2Cl2 + PH3 → WO2(PH2)Cl + HCl", "ωB97M-V": 80.7, "PW6B95-D3(BJ)": 80.9, "PBE0-D3(BJ)": 76.4, "r²SCAN-D4": 84.8}, {"member": "WOCl4 + PH3 → WO(PH2)Cl3 + HCl", "ωB97M-V": 53.4, "PW6B95-D3(BJ)": 55.2, "PBE0-D3(BJ)": 50.9, "r²SCAN-D4": 62.7}, {"member": "ZrCl4 + PH3 → Zr(PH2)Cl3 + HCl", "ωB97M-V": 142.4, "PW6B95-D3(BJ)": 140.4, "PBE0-D3(BJ)": 135.2, "r²SCAN-D4": 141.8}], "agreement": {"margin": 4.0, "all methods": {"on_each_member's_sign": {"agree": 29, "disagree": 0, "too_close_to_tell": 1}, "on_each_pair's_order": {"agree": 392, "disagree": 8, "too_close_to_tell": 35}}, "PW6B95-D3(BJ) against ωB97M-V": {"on_each_member's_sign": {"agree": 30, "disagree": 0}, "on_each_pair's_order": {"agree": 411, "disagree": 0, "too_close_to_tell": 24}, "mean_difference": -1.33, "mean_absolute_difference_as_percent_of_the_mean_size": 3.2, "mean_absolute_difference_in_changes_between_members_as_percent_of_their_mean_size": 5.2}, "PBE0-D3(BJ) against ωB97M-V": {"on_each_member's_sign": {"agree": 30, "disagree": 0}, "on_each_pair's_order": {"agree": 408, "disagree": 1, "too_close_to_tell": 26}, "mean_difference": -6.84, "mean_absolute_difference_as_percent_of_the_mean_size": 9.4, "mean_absolute_difference_in_changes_between_members_as_percent_of_their_mean_size": 8.1}, "r²SCAN-D4 against ωB97M-V": {"on_each_member's_sign": {"agree": 29, "disagree": 0, "too_close_to_tell": 1}, "on_each_pair's_order": {"agree": 393, "disagree": 8, "too_close_to_tell": 34}, "mean_difference": 0.757, "mean_absolute_difference_as_percent_of_the_mean_size": 7.2, "mean_absolute_difference_in_changes_between_members_as_percent_of_their_mean_size": 14.5}}}, {"quantity": "the enthalpy of the fastest path's highest saddle over the free reactants at 298 K, in kJ/mol", "methods_and_checks": ["Single points in def2-TZVPD in PySCF, on ωB97X-D3(BJ) structures (or in a few cases ωB97X-V's) that the learned potential OrbMol-v2 proposed, with harmonic thermal terms. Each is one reaction of free molecules in the gas, which was listed by rule, and the pair may react faster in another way. Against measurements on small molecules, ωB97M-V missed three of our five marks. Its reaction enthalpies are off by 7 kJ/mol on average (8%) in 27 cases with no transition metal, which passed, and by 20 (24%) in 14 with one, which missed. Its 16 rates of abstraction are off threefold on average, which passed. Its 12 other rates are off twentyfold, and their changes between like cases by 106%, which missed. The worst are its only two of transition metals: Ti(NMe2)4 with NH3 is ten million times too slow, for no known reason, and Fe(CO)4 with H2, which changes spin, 20,000 times too fast. Its 20 activation energies are off by 7 kJ/mol (42%), which missed. In that order CCSD(T), which lacks that Ti case, is off by 6%, 16%, elevenfold, eightfold and 21%. Four more cases have no calculated rate. Nearly all the rates are of silanes and germanes, and none is of Mo, W, Ru, Rh or Ir, nor of an exchange between centres, a silylation, an addition to an oxo or a transfer of O."], "members": [{"member": "Al(CH3)2Cl + PH3 → Al(CH3)2(PH2) + HCl", "ωB97M-V": 110.4, "PW6B95-D3(BJ)": 100.2, "PBE0-D3(BJ)": 83.5, "r²SCAN-D4": 87.3}, {"member": "AlCl3 + PH3 → Al(PH2)Cl2 + HCl", "ωB97M-V": 93.5, "PW6B95-D3(BJ)": 82.4, "PBE0-D3(BJ)": 65.0, "r²SCAN-D4": 70.3}, {"member": "BCl3 + PH3 → BCl2PH2 + HCl", "ωB97M-V": 137.8, "PW6B95-D3(BJ)": 128.2, "PBE0-D3(BJ)": 107.7, "r²SCAN-D4": 110.1}, {"member": "GeCl4 + PH3 → GeCl3PH2 + HCl", "ωB97M-V": 153.3, "PW6B95-D3(BJ)": 140.0, "PBE0-D3(BJ)": 125.3, "r²SCAN-D4": 125.5}, {"member": "HfCl4 + PH3 → Hf(PH2)Cl3 + HCl", "ωB97M-V": 150.2, "PW6B95-D3(BJ)": 142.9, "PBE0-D3(BJ)": 127.5, "r²SCAN-D4": 131.4}, {"member": "InCl3 + PH3 → In(PH2)Cl2 + HCl", "ωB97M-V": 60.0, "PW6B95-D3(BJ)": 53.5, "PBE0-D3(BJ)": 35.2, "r²SCAN-D4": 33.6}, {"member": "MoCl4 + PH3 → Mo(PH2)Cl3 + HCl (MoCl4 as a triplet) (Mo(PH2)Cl3 as a triplet)", "ωB97M-V": 93.6, "PW6B95-D3(BJ)": 87.3, "PBE0-D3(BJ)": 69.9, "r²SCAN-D4": 73.6}, {"member": "MoCl5 + PH3 → Mo(PH2)Cl4 + HCl", "ωB97M-V": 55.5, "PW6B95-D3(BJ)": 51.2, "PBE0-D3(BJ)": 37.6, "r²SCAN-D4": 48.9}, {"member": "MoO2Cl2 + PH3 → MoO2(PH2)Cl + HCl", "ωB97M-V": 122.2, "PW6B95-D3(BJ)": 116.3, "PBE0-D3(BJ)": 101.2, "r²SCAN-D4": 107.6}, {"member": "MoOCl4 + PH3 → MoO(PH2)Cl3 + HCl", "ωB97M-V": 58.0, "PW6B95-D3(BJ)": 53.9, "PBE0-D3(BJ)": 41.7, "r²SCAN-D4": 53.8}, {"member": "NbCl5 + PH3 → Nb(PH2)Cl4 + HCl", "ωB97M-V": 83.8, "PW6B95-D3(BJ)": 78.4, "PBE0-D3(BJ)": 65.0, "r²SCAN-D4": 74.0}, {"member": "NiCl2 + PH3 → Ni(PH2)Cl + HCl (NiCl2 as a triplet) (Ni(PH2)Cl as a triplet)", "note": "Its own record has doubts.", "ωB97M-V": 78.6, "PW6B95-D3(BJ)": 73.0, "PBE0-D3(BJ)": 56.3, "r²SCAN-D4": 62.1}, {"member": "RhCl3 + PH3 → Rh(PH2)Cl2 + HCl (Rh(PH2)Cl2 as a triplet)", "note": "Its own record has doubts.", "ωB97M-V": -81.8, "PW6B95-D3(BJ)": -84.6, "PBE0-D3(BJ)": -101.2, "r²SCAN-D4": -98.2}, {"member": "SiCl(CH3)3 + PH3 → CH3Si(CH3)2PH2 + HCl", "ωB97M-V": 160.6, "PW6B95-D3(BJ)": 148.2, "PBE0-D3(BJ)": 133.0, "r²SCAN-D4": 136.1}, {"member": "SiCl4 + PH3 → PH2SiCl3 + HCl", "ωB97M-V": 184.0, "PW6B95-D3(BJ)": 168.5, "PBE0-D3(BJ)": 153.1, "r²SCAN-D4": 155.1}, {"member": "SiH2Cl2 + PH3 → PH2SiH2Cl + HCl", "ωB97M-V": 156.6, "PW6B95-D3(BJ)": 142.3, "PBE0-D3(BJ)": 124.9, "r²SCAN-D4": 126.9}, {"member": "SiHCl3 + PH3 → PH2SiHCl2 + HCl", "ωB97M-V": 171.1, "PW6B95-D3(BJ)": 156.4, "PBE0-D3(BJ)": 139.7, "r²SCAN-D4": 142.0}, {"member": "SnCl2 + PH3 → Sn(PH2)Cl + HCl", "ωB97M-V": 86.2, "PW6B95-D3(BJ)": 78.1, "PBE0-D3(BJ)": 59.6, "r²SCAN-D4": 60.7}, {"member": "SnCl4 + PH3 → Sn(PH2)Cl3 + HCl", "ωB97M-V": 121.3, "PW6B95-D3(BJ)": 109.8, "PBE0-D3(BJ)": 92.3, "r²SCAN-D4": 92.0}, {"member": "Ta(CH3)3Cl2 + PH3 → Ta(CH3)3(PH2)Cl + HCl", "ωB97M-V": 139.8, "PW6B95-D3(BJ)": 134.7, "PBE0-D3(BJ)": 121.6, "r²SCAN-D4": 129.1}, {"member": "TaCl5 + PH3 → Ta(PH2)Cl4 + HCl", "ωB97M-V": 92.5, "PW6B95-D3(BJ)": 86.8, "PBE0-D3(BJ)": 73.0, "r²SCAN-D4": 80.7}, {"member": "TiCl4 + PH3 → Ti(PH2)Cl3 + HCl", "ωB97M-V": 155.3, "PW6B95-D3(BJ)": 146.2, "PBE0-D3(BJ)": 131.5, "r²SCAN-D4": 137.0}, {"member": "WCl5 + PH3 → W(PH2)Cl4 + HCl", "note": "Its own record has doubts.", "ωB97M-V": 69.4, "PW6B95-D3(BJ)": 64.4, "PBE0-D3(BJ)": 49.9, "r²SCAN-D4": 58.9}, {"member": "WCl6 + PH3 → W(PH2)Cl5 + HCl", "ωB97M-V": 114.4, "PW6B95-D3(BJ)": 118.3, "PBE0-D3(BJ)": 110.7, "r²SCAN-D4": 131.1}, {"member": "WO2Cl2 + PH3 → WO2(PH2)Cl + HCl", "ωB97M-V": 121.7, "PW6B95-D3(BJ)": 114.8, "PBE0-D3(BJ)": 99.2, "r²SCAN-D4": 104.5}, {"member": "WOCl4 + PH3 → WO(PH2)Cl3 + HCl", "ωB97M-V": 71.3, "PW6B95-D3(BJ)": 65.8, "PBE0-D3(BJ)": 52.1, "r²SCAN-D4": 60.7}, {"member": "ZrCl4 + PH3 → Zr(PH2)Cl3 + HCl", "ωB97M-V": 148.8, "PW6B95-D3(BJ)": 141.7, "PBE0-D3(BJ)": 126.1, "r²SCAN-D4": 130.1}], "agreement": {"margin": 4.0, "all methods": {"on_each_member's_sign": {"agree": 27, "disagree": 0}, "on_each_pair's_order": {"agree": 306, "disagree": 9, "too_close_to_tell": 36}}, "PW6B95-D3(BJ) against ωB97M-V": {"on_each_member's_sign": {"agree": 27, "disagree": 0}, "on_each_pair's_order": {"agree": 323, "disagree": 1, "too_close_to_tell": 27}, "mean_difference": -7.76, "mean_absolute_difference_as_percent_of_the_mean_size": 7.1, "mean_absolute_difference_in_changes_between_members_as_percent_of_their_mean_size": 8.4}, "PBE0-D3(BJ) against ωB97M-V": {"on_each_member's_sign": {"agree": 27, "disagree": 0}, "on_each_pair's_order": {"agree": 319, "disagree": 3, "too_close_to_tell": 29}, "mean_difference": -23.2, "mean_absolute_difference_as_percent_of_the_mean_size": 20.4, "mean_absolute_difference_in_changes_between_members_as_percent_of_their_mean_size": 11.7}, "r²SCAN-D4 against ωB97M-V": {"on_each_member's_sign": {"agree": 27, "disagree": 0}, "on_each_pair's_order": {"agree": 307, "disagree": 9, "too_close_to_tell": 35}, "mean_difference": -17.9, "mean_absolute_difference_as_percent_of_the_mean_size": 16.8, "mean_absolute_difference_in_changes_between_members_as_percent_of_their_mean_size": 19.6}}}]}